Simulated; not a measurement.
{"property": "ideal tensile strength", "host": "MoS2", "host_structure": "2H", "load": "tension along [0 0 0 1]", "series": ["Ideal strengths of 2H-MoS2", "The ideal strength of 2H crystals in tension along [0 0 0 1]"], "definition": "The crystal is stretched along [0 0 0 1], which is z, with its atoms and the other five stresses relaxed. The x axis is along [2 -1 -1 0]. The ideal strength is the first peak of the true stress against the engineering strain, along a path that keeps the cell's periodicity and the symmetry that the load leaves. It is an upper bound for a crystal with no defects, and real ones usually fail far below it.", "method": "r²SCAN+rVV10, rev-vdW-DF2 and optB88-vdW each relaxed the crystal and followed its own path, in VASP 6.6.1 (a patched build), in a cell of 6 atoms with 1,024 k-points and Gaussian smearing of 0.1 eV. All values are from plane waves to 600 eV and the PAW datasets Mo_sv_GW and S_h. Stresses were corrected for the basis's Pulay stress. An optimiser of ours relaxed whatever the load's symmetry leaves free, until what was left should change the stress by about 1% or 0.02 GPa, though a point, even the peak, can be some 6% high where the crystal is about to give way. The highest point was then nudged, within that symmetry, and relaxed again more tightly. A fall of under 2% or 0.03 GPa isn't counted as a peak. The peak is the highest calculated point, so its strain can be off by half a step, and its stress can be about 2% low. The runs had no spin. r²SCAN+rVV10's path was tested near its highest stress, and further back if it was unstable there. The test took the phonons by finite displacements (Phonopy), at the 4 wavevectors of a supercell of 24 atoms with 81 k-points, and long waves in every direction from the elastic constants under that stress. It misses instabilities at other wavevectors, and any that has healed by that strain. Wavevectors are in the conventional cell's reciprocal vectors. Gaps are those on the k-mesh. There is no spin–orbit coupling, zero-point motion or temperature.", "known_errors": "On the cases calculated so far, the main method missed its check against published measurements, most of them taken from abstracts or at second hand: the limit in tension should be at least the strength of the best whiskers, nanowires and sheets, and was 2.4 times that at the median of 31 axes. But it was over 10% below in 5, mostly fcc metals along [1 1 0], whose measurements are themselves doubtful. Over all, the order was right in 84% of the pairs whose measurements differ by over 30%. In a sample of cases, a finer k-mesh with less smearing moved most peaks by under 1%, but several metals' by up to 7%. Where a curve pauses, the mesh can also decide whether that pause counts as the first peak, and so change the value severalfold. Single points in a second code, our DFT code, on the same structures gave most peak stresses within 2%, and all over 1 GPa within 6%. ", "peak_stress_GPa": {"r2SCAN+rVV10": 1.8}, "strain_at_the_peak_percent": {"r2SCAN+rVV10": 11.3, "rev-vdW-DF2": 10.0, "optB88-vdW": 12.5}, "how_the_path_ends": {"r2SCAN+rVV10, rev-vdW-DF2 and optB88-vdW": "The stress passes through a smooth peak."}, "earlier_instability": "In r²SCAN+rVV10 no tested phonon or long wave is clearly unstable at a strain of 8.8%, where the stress is 100% of its highest.", "peak_stress_over_modulus_under_this_load_r2SCAN+rVV10": 0.038, "unstrained_crystal": {"space_group": "P6_3/mmc (194)", "conventional_cell_to_which_the_indices_refer": {"r2SCAN+rVV10": {"a_ang": 3.174, "c_ang": 12.426, "gamma": 120.0}, "rev-vdW-DF2": {"a_ang": 3.169, "c_ang": 12.362, "gamma": 120.0}, "optB88-vdW": {"a_ang": 3.194, "c_ang": 12.476, "gamma": 120.0}}, "modulus_under_this_load_from_the_elastic_constants_r2SCAN+rVV10_GPa": 47, "the_same_from_a_parabola_through_the_path's_first_three_points_r2SCAN+rVV10_GPa": 50, "structure_r2SCAN+rVV10": {"cell_ang": [[3.174, 0.0, 0.0], [-1.587, 2.749, 0.0], [0.0, 0.0, 12.426]], "atoms_ang": ["Mo 0.000 1.833 3.106", "Mo 1.587 0.916 9.319", "S 0.000 1.833 7.764", "S 1.587 0.916 1.551", "S 1.587 0.916 4.662", "S 0.000 1.833 10.875"]}}, "path_r2SCAN+rVV10": {"columns": ["strain_percent", "stress_GPa", "energy_meV_per_atom", "volume_change_percent", "strain_along_x_percent", "strain_along_y_percent", "the_Mo–S_bond_that_stretches_most_ang", "space_between_layers_ang", "gap_eV"], "rows": ["0.0 | 0.01 | 0.0 | 0.0 | 0.0 | 0.0 | 2.404 | 3.103 | 1.02", "1.0 | 0.46 | 0.2 | 0.9 | 0.0 | 0.0 | 2.404 | 3.162 | 1.08", "2.5 | 0.95 | 1.4 | 2.4 | -0.1 | -0.1 | 2.404 | 3.252 | 1.15", "5.0 | 1.5 | 4.9 | 4.8 | -0.1 | -0.1 | 2.405 | 3.404 | 1.27", "7.5 | 1.72 | 9.5 | 7.2 | -0.1 | -0.1 | 2.405 | 3.559 | 1.38", "8.8 | 1.8 | 12.0 | 8.4 | -0.1 | -0.1 | 2.405 | 3.636 | 1.44", "10.0 | 1.79 | 14.5 | 9.7 | -0.1 | -0.1 | 2.405 | 3.714 | 1.48", "11.3 | 1.8 | 17.2 | 11.0 | -0.1 | -0.1 | 2.405 | 3.795 | 1.52", "11.9 | 1.79 | 18.4 | 11.6 | -0.1 | -0.1 | 2.405 | 3.832 | 1.53", "12.5 | 1.77 | 19.5 | 12.2 | -0.1 | -0.1 | 2.405 | 3.869 | 1.54", "13.1 | 1.75 | 20.8 | 12.8 | -0.1 | -0.1 | 2.405 | 3.908 | 1.55", "13.8 | 1.71 | 22.0 | 13.4 | -0.1 | -0.1 | 2.405 | 3.947 | 1.56", "15.0 | 1.64 | 24.4 | 14.7 | -0.1 | -0.1 | 2.405 | 4.025 | 1.59"]}, "tests_of_stability_r2SCAN+rVV10": {"columns": ["strain_percent", "lowest_phonon", "stiffness_of_the_softest_long_wave_GPa"], "rows": ["8.8 | 0.41 THz at Γ | 2.7"]}, "path_optB88-vdW_strain_percent_and_stress_GPa": "0.0 -0.01; 1.0 0.44; 2.5 0.93; 5.0 1.46; 7.5 1.77; 10.0 1.88; 12.5 1.9; 15.0 1.83", "at_the_highest_stress_r2SCAN+rVV10": {"space_group": "P6_3/mmc (194)", "stresses_xx_yy_zz_yz_xz_xy_GPa_tension_positive": [0.0, 0.0, 1.8, 0.0, 0.0, 0.0], "bonds_in_the_cell_with_their_lengths_unstrained_and_here_ang": ["12 Mo–S: 2.40 to 2.40"], "structure": {"cell_ang": [[3.169, 0.0, 0.0], [-1.585, 2.745, 0.0], [0.0, 0.0, 13.831]], "atoms_ang": ["Mo 0.000 1.830 3.458", "Mo 1.585 0.915 10.373", "S 0.000 1.830 8.813", "S 1.585 0.915 1.897", "S 1.585 0.915 5.018", "S 0.000 1.830 11.934"]}}, "run_times": ["r²SCAN+rVV10 relaxation of the crystal, in VASP (6 atoms): 670 s on 16 vCPUs (Intel Xeon).", "r²SCAN+rVV10 relaxations along the path, in VASP, 2 runs (6 atoms): 897 to 1,299 s each on 16 vCPUs (AMD EPYC).", "r²SCAN+rVV10 phonons and stiffness of the unstrained crystal, in VASP (24 atoms): 1,670 s on 32 vCPUs (AMD EPYC).", "r²SCAN+rVV10 phonons and stiffness of the strained crystal, in VASP (24 atoms): 1,914 s on 32 vCPUs (AMD EPYC).", "rev-vdW-DF2 relaxation of the crystal, in VASP (6 atoms): 238 s on 16 vCPUs (AMD EPYC).", "rev-vdW-DF2 relaxations along the path, in VASP (6 atoms): 483 s on 16 vCPUs (AMD EPYC).", "optB88-vdW relaxation of the crystal, in VASP (6 atoms): 146 s on 16 vCPUs (Intel Xeon).", "optB88-vdW relaxations along the path, in VASP (6 atoms): 434 s on 16 vCPUs (AMD EPYC)."]}